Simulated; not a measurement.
{"material": "Fm-3m TaN(100) on Pm-3m SrTiO₃(100)", "family": "metals on semiconductors and insulators", "design": {"substrate": "SrTiO3", "film": "TaN Fm-3m", "fit": 1}, "method": "One abrupt interface between two stoichiometric slabs in vacuum, at 0 K, with the film strained to the substrate. Indices are on the axes of each space group's standard setting. Each crystal was relaxed beforehand in r²SCAN+rVV10 in VASP. The learned potential PET-MAD ranked its faces and endings, and with D3 chose the arrangement, and but for magnetic metals and some other magnets set the film's thinning and inner displacements and each slab's far face, which DFT holds as they are. r²SCAN+rVV10 in our DFT code (PAW, 480 eV, dipole correction) relaxed up to 6 Å on each side of the interface, and the same atoms of each slab alone, for up to three pairs of endings. The values are those of the pair with the highest work of separation less the cost of its two cuts, which is the potential's less what the bare slabs gain in DFT. Band edges are those of the unstrained bulk crystals in HSE06, plus any spin–orbit shift from r²SCAN in VASP, lined up by the atoms' potentials in each slab's middle, and followed to the interface along any field there.", "check_against_measurements": {"summary": "The barriers were compared with published measurements on 249 pairs, whatever face was measured and with a pair's two barriers related by its measured gap, and were 0.45 eV off for electrons and 0.53 for holes (root mean square), with the largest misses on wide gaps. Their differences between two substrates under one metal beat predicting none, though for electrons only narrowly without the gaps of over 5 eV, but those between two metals on one substrate didn't: they were 0.44 eV off against 0.38, though 70% of those measured at 0.2 eV or more had the right sign. The works were compared with those of 62 pairs, mostly from liquid drops on ceramics or glass and then raised by 28% (the median by which the solid metals' calculated surface energies exceed their liquids' measured surface tensions), and were 0.76 J/m² too high on average, most of all on nitrides, SiC and diamond, and their differences were worse than predicting none (1.04 against 0.54 J/m²). The dipole is unchecked. Where two metals' barriers were calculated to differ by 0.65 eV or more, the measured difference was typically a third of that, so a ranking of metals is the calculation's, and may not hold in real contacts. The 25 electron barriers that were calculated at 0.6 eV or less, with 1.5 eV or more for holes, were 0.5 eV too low on average. About a fifth of the library was added after this comparison: most of its magnets, ordered alloys and semimetals, every crystal of over 24 atoms, and those with Pr, Nd or a noble gas. Eleven electron barriers with those metals, seven of them Cr's, were then 0.77 eV off, or 0.43 without Cr on BN, which was 2.2 eV too low. Three more were stopped unfinished.", "properties": {"electron barrier": {"bar": "missed, with an error in a change of substrate of 0.63 eV, against a bar of 0.40 and 1.31 for predicting no change", "least_change_taken_as_resolved": "0.65 eV"}, "hole barrier": {"bar": "missed, with an error in a change of substrate of 0.80 eV, against a bar of 0.40 and 1.71 for predicting no change", "least_change_taken_as_resolved": "0.8 eV"}}, "failed": {"a barrier's change between two metals on one substrate": "an error of 0.44 eV, against a bar of 0.40 and 0.38 for predicting no change", "work of separation": "an error in a change of 1.04 J/m², against a bar of 0.45 and 0.54 for predicting no change"}}, "warnings": ["Nothing tests whether the two crystals would react, or whether this interface could be grown. Other faces, endings or oxygen contents can give very different values."], "caution": "Some of these results are doubtful; see the notes after them.", "substrate": {"formula": "SrTiO3", "space_group": "Pm-3m", "lattice_lengths_A": [3.902, 3.902, 3.902], "face": "(100)", "cells_in_the_ending": 1, "outer_planes_before_relaxing": "TiO₂, SrO at 2.0 Å", "hse06_gap_eV": 3.34, "r2scan_rvv10_gap_without_spin_orbit_coupling_eV": 2.27, "spin_orbit_coupling_included": true, "bare_ionisation_energy_eV": 7.17, "bare_electron_affinity_eV": 3.83}, "film": {"formula": "TaN", "space_group": "Fm-3m", "lattice_lengths_A": [4.389, 4.389, 4.389], "face": "(100)", "cells_in_the_ending": 1, "outer_planes_before_relaxing": "TaN, TaN at 2.2 Å", "note": "The lattice lengths are the unstrained crystal's, and the bare levels the strained film's.", "bare_work_function_eV": 3.1}, "fit": "8 cells of TaN(100) on 5 of SrTiO₃(100), with [010] along [012], in 76.1 Å² and 221 atoms; the film is strained by −0.6% and −0.6% in the plane and +0.6% along its normal", "values": {"electron_barrier_eV": 0.05, "hole_barrier_eV": 3.29, "work_of_separation_J_per_m2": 1.95, "shortest_distance_across_A": 2.06, "interface_dipole_eV": -0.78}, "standard_errors": {"electron_barrier_eV": 0.2, "hole_barrier_eV": 0.2, "interface_dipole_eV": 0.2}, "definitions": {"electron_barrier_eV": "The substrate's conduction edge less the Fermi level.", "hole_barrier_eV": "The Fermi level less the substrate's valence edge.", "work_of_separation_J_per_m2": "The energy to part the interface into two relaxed slabs, with the film still strained.", "shortest_distance_across_A": "The shortest distance between an atom of the substrate and one of the film.", "interface_dipole_eV": "How far joining raises the film's levels against the substrate's, from where a common vacuum level puts them.", "standard_errors": "Rough allowances for tied endings, a field in a slab, charge in r²SCAN's bands or a semimetal's gap on the k-mesh. They aren't statistical, and leave out the method's own error."}, "search": ["the learned potential PET-MAD, with D3's dispersion, relaxed 32 placings of 2 pairs of endings, and has a work of separation of 1.82 J/m² for this one", "SrTiO₃ ends, before relaxing and in one cell of its face, in TiO₂, SrO at 2.0 Å", "TaN ends, before relaxing and in one cell of its face, in TaN, TaN at 2.2 Å"], "other_endings": ["in the same DFT with SrTiO₃ ending in SrO, TiO₂ at 2.0 Å, which ranks 0.97 J/m² behind: electron barrier 0.15 eV, hole barrier 3.18 eV, dipole +1.69 eV and work of separation 0.99 J/m² (its joined cell's furthest atom, of O, moved 0.54 Å; less sure, for charge in r²SCAN's own bands)"], "bonding": "shortest distance across 2.06 Å (Ta–O, the film's atom first); contacts within 1.17 times their covalent radii and 0.7 Å of both atoms' shortest: Ta–O 10.5 per nm² at 2.06–2.16 Å, N–Ti 6.6 per nm² at 2.18–2.57 Å", "structure": {"cell_A": [[3.902, 7.804, 0.0], [-7.804, 3.902, 0.0], [0.0, 0.0, 44.8]], "symbols": "Sr O Ti O O Sr O Ti O O Sr O Ti O O Sr O Ti O O Sr O Ti O O Sr O Ti O O Sr O Ti O O Sr O Ti O O Sr O Ti O O Sr O Ti O O Sr O Ti O O Sr O Ti O O Sr O Ti O O Sr O Ti O O Sr O Ti O O Sr O Ti O O Sr O Ti O O Sr O Ti O O Sr O Ti O O Sr O Ti O O Sr O Ti O O Sr O Ti O O Sr O Ti O O Sr O Ti O O Sr O Ti O O Ta N Ta N Ta N Ta N Ta N Ta N Ta N Ta N Ta N Ta N Ta N Ta N Ta N Ta N Ta N Ta N Ta N Ta N Ta N Ta N Ta N Ta N Ta N Ta N Ta N Ta N Ta N Ta N Ta N Ta N Ta N Ta N Ta N Ta N Ta N Ta N Ta N Ta N Ta N Ta N Ta N Ta N Ta N Ta N Ta N Ta N Ta N Ta N", "substrate_atoms": 125, "positions_from_the_learned_potential_A": [[-3.9, 3.9, 6.99], [-1.95, 5.85, 6.78], [-1.95, 5.85, 8.68], [-3.9, 5.85, 8.73], [-1.95, 3.9, 8.73], [-3.9, 3.9, 10.74], [-1.95, 5.85, 10.69], [-1.95, 5.85, 12.63], [-3.9, 5.85, 12.63], [-1.95, 3.9, 12.63], [-3.9, 3.9, 14.58], [-1.95, 5.85, 14.58], [-1.95, 5.85, 16.53], [-3.9, 5.85, 16.53], [-1.95, 3.9, 16.53], [-3.9, 3.9, 18.48], [-1.95, 5.85, 18.48], [-2.01, 5.86, 20.38], [-3.94, 5.82, 20.37], [-1.93, 3.9, 20.42], [-3.88, 3.82, 22.14], [-2.35, 5.74, 22.48], [-2.01, 5.69, 24.31], [-4.16, 6.0, 24.62], [-1.18, 3.87, 24.58], [-3.9, 7.81, 6.99], [-1.95, 9.75, 6.78], [-1.95, 9.76, 8.68], [-3.9, 9.75, 8.73], [-1.95, 7.8, 8.73], [-3.9, 7.8, 10.74], [-1.95, 9.75, 10.69], [-1.95, 9.76, 12.63], [-3.9, 9.76, 12.63], [-1.95, 7.8, 12.63], [-3.9, 7.8, 14.58], [-1.95, 9.76, 14.58], [-1.95, 9.76, 16.53], [-3.9, 9.76, 16.53], [-1.95, 7.8, 16.53], [-3.9, 7.8, 18.48], [-1.95, 9.76, 18.48], [-1.96, 9.71, 20.39], [-3.87, 9.75, 20.46], [-1.94, 7.77, 20.39], [-3.97, 7.89, 22.8], [-1.75, 9.42, 22.47], [-1.55, 9.67, 24.31], [-3.26, 9.89, 24.74], [-1.81, 7.55, 24.61], [-7.8, 3.9, 6.99], [-5.86, 5.85, 6.78], [-5.85, 5.85, 8.68], [-0.0, 1.95, 8.73], [-5.85, 3.9, 8.73], [-7.8, 3.9, 10.74], [-5.85, 5.85, 10.69], [-5.85, 5.85, 12.63], [0.0, 1.95, 12.63], [-5.85, 3.9, 12.63], [0.0, 0.0, 14.58], [-5.85, 5.85, 14.58], [-5.85, 5.85, 16.53], [0.0, 1.95, 16.53], [-5.85, 3.9, 16.53], [0.0, 0.0, 18.48], [-5.85, 5.85, 18.48], [-5.84, 5.89, 20.38], [0.0, 1.94, 20.43], [-5.86, 3.9, 20.55], [-7.77, 3.91, 22.25], [-5.98, 6.15, 22.51], [-5.93, 5.47, 24.23], [-0.04, 1.33, 24.6], [-5.72, 3.84, 23.68], [0.0, 3.9, 6.99], [1.95, 5.85, 6.78], [1.95, 5.85, 8.68], [-0.0, 5.85, 8.73], [-5.85, 7.8, 8.73], [0.0, 3.9, 10.74], [1.95, 5.85, 10.69], [1.95, 5.85, 12.63], [0.0, 5.85, 12.63], [1.95, 3.9, 12.63], [0.0, 3.9, 14.58], [1.95, 5.85, 14.58], [1.95, 5.85, 16.53], [0.0, 5.85, 16.53], [1.95, 3.9, 16.53], [0.0, 3.9, 18.48], [1.95, 5.85, 18.48], [1.98, 5.85, 20.38], [0.0, 5.85, 20.54], [1.96, 3.93, 20.45], [-0.05, 3.89, 22.22], [2.19, 6.09, 22.48], [1.51, 6.17, 24.2], [-0.13, 5.87, 23.65], [2.16, 4.57, 24.73], [0.0, 7.81, 6.99], [-1.95, 1.95, 6.78], [-1.95, 1.95, 8.68], [-0.0, 9.75, 8.73], [1.95, 7.8, 8.73], [0.0, 7.8, 10.74], [-1.95, 1.95, 10.69], [-1.95, 1.95, 12.63], [-3.9, 1.95, 12.63], [1.95, 7.8, 12.63], [0.0, 7.8, 14.58], [-1.95, 1.95, 14.58], [-1.95, 1.95, 16.53], [-3.9, 1.95, 16.53], [1.95, 7.8, 16.53], [0.0, 7.8, 18.48], [-1.95, 1.95, 18.48], [-1.93, 1.95, 20.34], [-3.88, 1.95, 20.4], [1.96, 7.82, 20.4], [0.03, 7.8, 22.12], [-1.91, 1.98, 22.5], [-1.89, 2.06, 24.37], [-3.67, 2.81, 24.58], [1.24, 8.06, 24.6], [-2.8, 5.09, 37.65], [-4.75, 6.07, 38.02], [-4.72, 6.09, 35.72], [-2.77, 5.12, 35.47], [-2.82, 5.1, 33.24], [-4.78, 6.07, 33.46], [-4.65, 6.02, 31.25], [-2.68, 5.06, 30.95], [-2.71, 5.07, 28.71], [-4.66, 6.04, 29.03], [-4.56, 6.04, 26.74], [-2.61, 5.13, 26.46], [-0.84, 8.99, 37.65], [-2.8, 9.97, 38.02], [-2.77, 9.99, 35.72], [-0.82, 9.02, 35.47], [-0.87, 9.0, 33.24], [-2.82, 9.98, 33.46], [-2.7, 9.95, 31.25], [-0.74, 8.97, 30.96], [-0.76, 8.98, 28.73], [-2.7, 9.94, 29.06], [-2.96, 10.03, 26.78], [-0.93, 9.17, 26.5], [-1.82, 2.16, 37.65], [-3.77, 3.14, 38.02], [-3.75, 3.16, 35.72], [-1.8, 2.19, 35.47], [-1.84, 2.17, 33.24], [-3.8, 3.15, 33.46], [-3.84, 3.21, 31.24], [-1.91, 2.23, 30.97], [-1.9, 2.22, 28.74], [-3.85, 3.21, 29.01], [-3.77, 3.19, 26.7], [-1.85, 2.11, 26.56], [1.11, 3.14, 37.65], [-0.84, 4.12, 38.02], [-0.82, 4.14, 35.72], [1.13, 3.16, 35.47], [1.08, 3.15, 33.24], [-0.87, 4.12, 33.46], [-0.75, 4.09, 31.24], [1.21, 3.09, 30.98], [1.19, 3.1, 28.76], [-0.75, 4.08, 29.0], [-0.78, 4.05, 26.7], [1.16, 2.97, 26.54], [0.13, 6.07, 37.65], [-1.82, 7.04, 38.02], [-1.79, 7.06, 35.72], [0.16, 6.09, 35.47], [0.11, 6.08, 33.24], [-1.85, 7.05, 33.46], [-1.88, 7.1, 31.24], [0.04, 6.13, 30.96], [0.06, 6.1, 28.72], [-1.9, 7.1, 29.03], [-1.74, 7.18, 26.72], [0.2, 5.98, 26.46], [3.06, 7.04, 37.65], [1.11, 8.02, 38.02], [1.13, 8.04, 35.72], [3.08, 7.07, 35.47], [3.04, 7.05, 33.24], [1.08, 8.02, 33.46], [1.18, 7.99, 31.24], [3.15, 7.0, 31.0], [3.13, 7.02, 28.79], [1.19, 7.99, 29.02], [1.04, 7.99, 26.73], [2.89, 6.98, 26.6], [-5.72, 4.12, 37.65], [0.13, 1.19, 38.02], [0.16, 1.21, 35.72], [-5.7, 4.14, 35.47], [-5.74, 4.12, 33.24], [0.1, 1.2, 33.46], [0.05, 1.24, 31.24], [-5.81, 4.18, 30.97], [-5.78, 4.16, 28.72], [0.05, 1.24, 29.02], [0.1, 1.13, 26.73], [-5.71, 4.16, 26.46], [-3.77, 8.02, 37.65], [2.08, 5.09, 38.02], [2.11, 5.11, 35.72], [-3.75, 8.04, 35.47], [-3.79, 8.03, 33.24], [2.05, 5.1, 33.46], [1.99, 5.14, 31.25], [-3.86, 8.08, 31.04], [-3.86, 8.07, 28.86], [1.99, 5.16, 29.05], [2.1, 4.89, 26.76], [-3.7, 8.01, 26.71]], "relaxed_positions_A": [[-3.9, 3.9, 6.99], [-1.95, 5.85, 6.78], [-1.95, 5.85, 8.68], [-3.9, 5.85, 8.73], [-1.95, 3.9, 8.73], [-3.9, 3.9, 10.74], [-1.95, 5.85, 10.69], [-1.95, 5.85, 12.63], [-3.9, 5.85, 12.63], [-1.95, 3.9, 12.63], [-3.9, 3.9, 14.58], [-1.95, 5.85, 14.58], [-1.95, 5.85, 16.53], [-3.9, 5.85, 16.53], [-1.95, 3.9, 16.53], [-3.9, 3.9, 18.48], [-1.95, 5.85, 18.48], [-2.01, 5.87, 20.39], [-3.93, 5.81, 20.36], [-1.91, 3.9, 20.43], [-3.85, 3.8, 22.13], [-2.4, 5.74, 22.51], [-2.03, 5.72, 24.32], [-4.25, 6.1, 24.65], [-1.16, 3.91, 24.61], [-3.9, 7.81, 6.99], [-1.95, 9.75, 6.78], [-1.95, 9.76, 8.68], [-3.9, 9.75, 8.73], [-1.95, 7.8, 8.73], [-3.9, 7.8, 10.74], [-1.95, 9.75, 10.69], [-1.95, 9.76, 12.63], [-3.9, 9.76, 12.63], [-1.95, 7.8, 12.63], [-3.9, 7.8, 14.58], [-1.95, 9.76, 14.58], [-1.95, 9.76, 16.53], [-3.9, 9.76, 16.53], [-1.95, 7.8, 16.53], [-3.9, 7.8, 18.48], [-1.95, 9.76, 18.48], [-1.97, 9.71, 20.39], [-3.87, 9.75, 20.47], [-1.93, 7.77, 20.38], [-3.99, 7.94, 22.89], [-1.75, 9.37, 22.51], [-1.55, 9.71, 24.32], [-3.25, 9.93, 24.79], [-1.85, 7.55, 24.65], [-7.8, 3.9, 6.99], [-5.86, 5.85, 6.78], [-5.85, 5.85, 8.68], [-0.0, 1.95, 8.73], [-5.85, 3.9, 8.73], [-7.8, 3.9, 10.74], [-5.85, 5.85, 10.69], [-5.85, 5.85, 12.63], [0.0, 1.95, 12.63], [-5.85, 3.9, 12.63], [0.0, 0.0, 14.58], [-5.85, 5.85, 14.58], [-5.85, 5.85, 16.53], [0.0, 1.95, 16.53], [-5.85, 3.9, 16.53], [0.0, 0.0, 18.48], [-5.85, 5.85, 18.48], [-5.83, 5.89, 20.39], [0.0, 1.93, 20.43], [-5.86, 3.89, 20.56], [-7.81, 3.93, 22.25], [-5.98, 6.15, 22.5], [-5.92, 5.44, 24.19], [0.02, 1.4, 24.65], [-5.72, 3.8, 23.62], [0.0, 3.9, 6.99], [1.95, 5.85, 6.78], [1.95, 5.85, 8.68], [-0.0, 5.85, 8.73], [-5.85, 7.8, 8.73], [0.0, 3.9, 10.74], [1.95, 5.85, 10.69], [1.95, 5.85, 12.63], [0.0, 5.85, 12.63], [1.95, 3.9, 12.63], [0.0, 3.9, 14.58], [1.95, 5.85, 14.58], [1.95, 5.85, 16.53], [0.0, 5.85, 16.53], [1.95, 3.9, 16.53], [0.0, 3.9, 18.48], [1.95, 5.85, 18.48], [1.98, 5.84, 20.39], [0.0, 5.85, 20.56], [1.95, 3.93, 20.44], [-0.05, 3.91, 22.24], [2.17, 6.08, 22.51], [1.49, 6.18, 24.23], [-0.15, 5.91, 23.66], [2.17, 4.64, 24.82], [0.0, 7.81, 6.99], [-1.95, 1.95, 6.78], [-1.95, 1.95, 8.68], [-0.0, 9.75, 8.73], [1.95, 7.8, 8.73], [0.0, 7.8, 10.74], [-1.95, 1.95, 10.69], [-1.95, 1.95, 12.63], [-3.9, 1.95, 12.63], [1.95, 7.8, 12.63], [0.0, 7.8, 14.58], [-1.95, 1.95, 14.58], [-1.95, 1.95, 16.53], [-3.9, 1.95, 16.53], [1.95, 7.8, 16.53], [0.0, 7.8, 18.48], [-1.95, 1.95, 18.48], [-1.92, 1.95, 20.34], [-3.88, 1.95, 20.42], [1.96, 7.82, 20.42], [0.05, 7.81, 22.11], [-1.88, 2.0, 22.56], [-1.87, 2.11, 24.45], [-3.65, 2.83, 24.61], [1.31, 8.08, 24.64], [-2.92, 5.13, 37.67], [-4.87, 6.11, 38.04], [-4.85, 6.13, 35.75], [-2.9, 5.15, 35.49], [-2.94, 5.14, 33.26], [-4.9, 6.11, 33.49], [-4.67, 6.05, 31.29], [-2.73, 5.13, 30.95], [-2.76, 5.09, 28.7], [-4.72, 6.06, 29.03], [-4.63, 6.06, 26.77], [-2.7, 5.17, 26.39], [-0.97, 9.03, 37.67], [-2.92, 10.01, 38.04], [-2.9, 10.03, 35.75], [-0.95, 9.06, 35.49], [-0.99, 9.04, 33.26], [-2.95, 10.01, 33.49], [-2.68, 10.0, 31.3], [-0.78, 9.03, 30.97], [-0.79, 9.05, 28.73], [-2.74, 9.97, 29.06], [-2.89, 10.12, 26.81], [-0.9, 9.14, 26.46], [-1.95, 2.2, 37.67], [-3.9, 3.18, 38.04], [-3.87, 3.2, 35.75], [-1.92, 2.23, 35.49], [-1.97, 2.21, 33.26], [-3.93, 3.19, 33.49], [-3.8, 3.24, 31.29], [-1.85, 2.24, 31.0], [-1.96, 2.28, 28.77], [-3.86, 3.25, 29.09], [-3.76, 3.18, 26.74], [-1.77, 2.15, 26.63], [0.98, 3.18, 37.67], [-0.97, 4.16, 38.04], [-0.95, 4.18, 35.75], [1.0, 3.2, 35.49], [0.96, 3.19, 33.26], [-1.0, 4.16, 33.49], [-0.78, 4.15, 31.29], [1.17, 3.15, 31.07], [1.2, 3.23, 28.88], [-0.8, 4.13, 29.0], [-0.85, 4.21, 26.72], [1.09, 3.12, 26.74], [0.0, 6.11, 37.67], [-1.95, 7.08, 38.04], [-1.92, 7.1, 35.75], [0.03, 6.13, 35.49], [-0.02, 6.11, 33.26], [-1.98, 7.09, 33.49], [-1.82, 7.11, 31.28], [0.08, 6.15, 30.97], [0.03, 6.15, 28.72], [-1.9, 7.12, 29.03], [-1.76, 7.18, 26.76], [0.21, 6.06, 26.45], [2.93, 7.08, 37.67], [0.98, 8.06, 38.04], [1.01, 8.08, 35.75], [2.96, 7.11, 35.49], [2.91, 7.09, 33.26], [0.95, 8.06, 33.49], [1.15, 8.05, 31.29], [3.12, 7.05, 31.07], [3.12, 7.01, 28.87], [1.16, 8.04, 29.01], [1.01, 8.01, 26.76], [2.95, 7.1, 26.72], [-5.85, 4.15, 37.67], [0.01, 1.23, 38.04], [0.03, 1.25, 35.75], [-5.82, 4.18, 35.49], [-5.87, 4.16, 33.26], [-0.02, 1.24, 33.49], [0.1, 1.25, 31.27], [-5.76, 4.19, 30.99], [-5.77, 4.18, 28.71], [0.07, 1.28, 28.98], [0.22, 1.16, 26.76], [-5.65, 4.16, 26.41], [-3.9, 8.06, 37.67], [1.96, 5.13, 38.04], [1.98, 5.15, 35.75], [-3.87, 8.08, 35.49], [-3.92, 8.06, 33.26], [1.93, 5.14, 33.49], [1.99, 5.19, 31.27], [-3.82, 8.1, 31.13], [-3.91, 8.09, 28.96], [1.95, 5.24, 29.11], [2.13, 5.0, 26.87], [-3.71, 8.05, 26.85]], "largest_force_eV_per_A": 0.078}, "notes_on_the_results": {"known_limit": "The crystals have begun to react or mix, which the values include, where atoms have lost at least half of their shortest bonds to their own crystal and are bonded to the other: 2 O of SrTiO₃ (from Ti to Ta). Against measurements of liquid metals on crystals with a gap, this method's works of separation did worse than predicting no change. They are those of ideal, clean faces, and can be many times the measured ones, above all on diamond, SiC and nitrides.", "warnings": ["The Fermi level has reached r²SCAN's own conduction band, whose carriers hold it back, so the barriers are less sure. The edges are read just behind the relaxed atoms."]}, "run_times": ["structure search with the learned potential PET-MAD and D3 (221 atoms): 478 s on 16 vCPUs (Intel Xeon).", "r²SCAN+rVV10 potentials and edges of a bulk crystal in our DFT code (5 atoms): 4 s on 16 vCPUs (AMD EPYC).", "HSE06 band edges of a bulk crystal in our DFT code (5 atoms): 5 s on 16 vCPUs (Intel Xeon).", "r²SCAN+rVV10 relaxation of a slab in our DFT code, 5 runs (96 to 221 atoms): 151 to 1,678 s each on 16 vCPUs (AMD EPYC, Intel Xeon).", "r²SCAN+rVV10 single point of a slab in our DFT code, 2 runs (221 atoms): 283 to 317 s each on 60 vCPUs (AMD EPYC).", "r²SCAN+rVV10 single point of a slab in our DFT code, 3 runs (96 to 125 atoms): 45 to 162 s each on 16 vCPUs (AMD EPYC, Intel Xeon)."]}